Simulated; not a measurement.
{"formula": "Cs3Ge2BO7", "space_group": "C2/c", "property": "Bader charges", "method": {"name": "r²SCAN, with Bader's analysis of the density", "program": "our DFT code", "known_error": "In our tests on over 100 crystals, our DFT code's and VASP's mean charges of an element differed by 0.01 e in the median, and by about 0.3 e at most, in perchlorates, where our DFT code's match a calculation with all the electrons."}, "notes": ["Sites are numbered by element in the order of the structure's list, and are given only where an element's atoms differ by 0.05 e or more.", "A Bader charge is not an oxidation state: in a salt it's usually smaller, and in an alloy it also counts how the atoms share the space.", "Our own script averages the atoms' charges, and gives any maximum of the density on a bond between two like atoms of a non-metal or metalloid to those atoms.", "The remaining notes are on the crystal's structure and ground state.", "The gap in r²SCAN is typically 20 to 30% too narrow, by our tests."], "values": {"mean_charges_e": {"Cs": 0.87, "Ge": 2.43, "B": 2.44, "O": -1.41}, "charges_of_unlike_sites_e": {"O1": -1.34, "O2": -1.45, "O3": -1.47, "O4": -1.36}, "mean_basin_volumes_Å3": {"Cs": 34.6, "Ge": 7.9, "B": 1.2, "O": 16.3}}, "structure": {"cell": {"a": 9.716, "b": 16.52, "c": 7.386, "beta": 126.8}, "sites": [["Cs", "4e", 0, 0.0164, 0.25], ["Cs", "8f", 0.2111, 0.1926, 0.723], ["Ge", "8f", 0.1472, 0.408, 0.7224], ["B", "4e", 0, 0.4397, 0.25], ["O", "4e", 0, 0.6458, 0.25], ["O", "8f", 0.0832, 0.3847, 0.4482], ["O", "8f", 0.136, 0.4882, 0.2674], ["O", "8f", 0.1501, 0.1285, 0.08]], "relaxed_in": "r²SCAN", "starting_structure": "a guess, made by putting other elements into another crystal's structure, and relaxing or resizing it with learned potentials"}, "ground_state": {"method": "r²SCAN", "program": "our DFT code", "energy_above_hull_meV_per_atom": 0, "magnetic_order": "none"}, "run_times": {"this_property": ["Our DFT code, r²SCAN single point with Bader charges (26 atoms, 90 k-points): 22 s on 16 vCPUs (Intel Xeon)."]}}